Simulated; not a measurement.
{"material": "perovskite CaTiO₃ with 2 Sr for Ca and 2 Zr for Ti in 8 formula units, with its cations in a quasi-random order, stress-free", "wanted": "its energy against competing phases", "series": ["perovskite ATiO₃ with 2 Sr for A and 2 Zr for Ti in 8 formula units, with its cations in a quasi-random order, stress-free: A changes", "perovskite CaTiO₃ with n times 1 Sr for Ca and 1 Zr for Ti, with its cations in a quasi-random order, stress-free: the share changes", "perovskite CaTiO₃ with 2 M for Ca and 2 Zr for Ti in 8 formula units, with its cations in a quasi-random order, stress-free: M changes", "perovskite CaTiO₃ with 2 Sr for Ca and 2 M for Ti in 8 formula units, with its cations in a quasi-random order, stress-free: M changes", "perovskite CaTiO₃ with 2 Sr for Ca in 8 formula units, made neutral, with its cations in a quasi-random order, stress-free: what makes it neutral changes"], "method": "Plane-wave PAW DFT in VASP 6.6.1 (a patched build, r10), at 0 K and without spin, in a neutral periodic cell, Ca₆Sr₂Ti₆Zr₂O₂₄. It has a cutoff of 600 eV, mostly the GW potentials, a correction for Pulay stress, and 8 k-points, moved a quarter of a step off Γ. Its cations' order is the one in that cell whose pair correlations are nearest to a random alloy's. The learned potential PET-MAD searched for distortions from 34 shaken starts, and PBEsol relaxed its lowest 3 minima and went on from the lowest. As the cell repeats, its added Sr and Zr atoms form endless rows of sites under 4 Å apart. Each functional relaxed the atoms and the lattice itself, and went on downhill wherever a vibration at Γ was unstable, alone or with a strain, whose stiffness was taken from the learned potential. So only distortions with this cell's period were tried. Each other phase has its own search and relaxations, in a cell and on a k-mesh of its own. HSE06's energies are for the r²SCAN+rVV10 structures, as PBEsol's on a fine k-mesh plus the hybrid's change from it on a coarse one.", "definitions": "A formula unit is that of the undoped host, CaTiO₃, with its share of any added or missing atoms. Energies have no zero-point or thermal part, and no surfaces. A cell's framework is the bonds of the cations on Ti's sites, up to 1.3 times each one's mean length. The cell counts as its phase while it keeps most of the ideal framework's bonds, gains few others, and keeps roughly its shape, so it may be tilted, distorted, or rebuilt around a dopant. Coordinations are Hoppe's effective ones. Other compounds of these elements, which weren't tried, may lie lower.", "known_errors": ["These energies have no check against measurements for such oxides.", "In four cases, finer k-meshes moved these energies by up to 1.5 meV per formula unit (6% of that difference), and HSE06's by up to 4 meV (1% of that one).", "A doped cell is one arrangement, and not an average over them. So the arrangement, and the cell's shape, can decide the sign of a change, and of a trend with the share.", "The learned potential slightly favours polar forms. Of the first 135 cells that were searched again from another seed, two ended lower, by 1 and 4 meV per formula unit. "], "a_formula_unit_could_split_into": {"perovskite CaTiO₃": 0.75, "perovskite SrZrO₃": 0.25}, "its energy over the compounds into which it could split, in meV per formula unit": {"methods_agree_on_the_sign": "yes"}, "each_phase_in_r²SCAN+rVV10": {"perovskite": {"space_group": "Cc", "a_b_c_A": [3.944, 3.871, 3.871], "volume_per_formula_unit_A3": 59.09, "mean_bond_A_and_coordination": {"Sr": [2.663, 9.6], "Ca": [2.475, 7.3], "Ti": [1.939, 5.4], "Zr": [2.069, 6.0]}, "framework's_bonds": {"ideal": 48, "lost": 0, "new": 0}, "largest_shift_from_an_ideal_site_A": 0.58, "HSE06_gap_eV": 4.25}, "perovskite CaTiO₃": {"space_group": "Pnma", "a_b_c_A": [3.813, 3.813, 3.802], "volume_per_formula_unit_A3": 55.25, "mean_bond_A_and_coordination": {"Ca": [2.462, 7.7], "Ti": [1.953, 6.0]}, "framework's_bonds": {"ideal": 24, "lost": 0, "new": 0}, "largest_shift_from_an_ideal_site_A": 0.44, "HSE06_gap_eV": 3.97}, "perovskite SrZrO₃": {"space_group": "Pnma", "a_b_c_A": [4.103, 4.103, 4.095], "volume_per_formula_unit_A3": 68.93, "mean_bond_A_and_coordination": {"Sr": [2.671, 7.8], "Zr": [2.097, 6.0]}, "framework's_bonds": {"ideal": 24, "lost": 0, "new": 0}, "largest_shift_from_an_ideal_site_A": 0.45, "HSE06_gap_eV": 5.35}}, "run_times": ["a search with the learned potential PET-MAD, 3 runs (20 to 40 atoms): 70 to 261 s each on 16 vCPUs (AMD EPYC).", "PBEsol relaxation in VASP, 4 runs (40 atoms): 372 to 840 s each on 32 vCPUs (AMD EPYC, Intel Xeon).", "PBEsol forces on displaced atoms in VASP, 7 runs (40 atoms): 1,127 to 1,910 s each on 32 vCPUs (AMD EPYC, Intel Xeon).", "r²SCAN+rVV10 relaxation in VASP, 2 runs (40 atoms): 601 to 1,423 s each on 32 vCPUs (AMD EPYC, Intel Xeon).", "PBEsol permittivity and Born charges by perturbation theory in VASP, 2 runs (40 atoms): 1,608 to 2,660 s each on 32 vCPUs (AMD EPYC).", "r²SCAN+rVV10 forces on displaced atoms in VASP, 4 runs (40 atoms): 1,352 to 1,584 s each on 32 vCPUs (AMD EPYC).", "r²SCAN+rVV10 relaxation under constant forces in VASP, 4 runs (40 atoms): 1,232 to 1,867 s each on 32 vCPUs (AMD EPYC, Intel Xeon).", "r²SCAN+rVV10 levels on a fine mesh in VASP (40 atoms): 796 s on 32 vCPUs (AMD EPYC).", "PBEsol relaxation under constant forces in VASP, 2 runs (40 atoms): 481 to 686 s each on 32 vCPUs (AMD EPYC, Intel Xeon).", "PBEsol levels on a fine mesh in VASP, 2 runs (40 atoms): 627 to 645 s each on 32 vCPUs (AMD EPYC).", "LDA relaxation in VASP (40 atoms): 370 s on 32 vCPUs (Intel Xeon).", "LDA forces on displaced atoms in VASP, 4 runs (40 atoms): 166 to 944 s each on 32 vCPUs (AMD EPYC, Intel Xeon).", "LDA permittivity and Born charges by perturbation theory in VASP (40 atoms): 1,644 s on 32 vCPUs (AMD EPYC).", "LDA relaxation under constant forces in VASP, 2 runs (40 atoms): 517 to 791 s each on 32 vCPUs (AMD EPYC).", "LDA levels on a fine mesh in VASP (40 atoms): 511 s on 32 vCPUs (AMD EPYC).", "HSE06 single point in VASP, 3 runs (20 to 40 atoms): 455 to 933 s each on 32 vCPUs (AMD EPYC).", "dielectric-dependent hybrid single point in VASP (40 atoms): 903 s on 32 vCPUs (AMD EPYC).", "PBEsol relaxation in VASP, 4 runs (20 atoms): 103 to 218 s each on 16 vCPUs (AMD EPYC, Intel Xeon).", "PBEsol forces on displaced atoms in VASP, 4 runs (20 atoms): 511 to 692 s each on 16 vCPUs (AMD EPYC, Intel Xeon).", "r²SCAN+rVV10 relaxation in VASP, 2 runs (20 atoms): 630 to 877 s each on 16 vCPUs (AMD EPYC).", "PBEsol permittivity and Born charges by perturbation theory in VASP, 2 runs (20 atoms): 721 to 872 s each on 16 vCPUs (AMD EPYC).", "r²SCAN+rVV10 forces on displaced atoms in VASP, 5 runs (20 atoms): 498 to 1,066 s each on 16 vCPUs (AMD EPYC, Intel Xeon).", "LDA relaxation in VASP, 2 runs (20 atoms): 141 to 265 s each on 16 vCPUs (AMD EPYC).", "LDA forces on displaced atoms in VASP, 4 runs (20 atoms): 151 to 689 s each on 16 vCPUs (AMD EPYC).", "PBEsol levels on a fine mesh in VASP, 2 runs (20 atoms): 107 to 223 s each on 16 vCPUs (AMD EPYC, Intel Xeon)."]}